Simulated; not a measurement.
{"series": "Diffusion of Al along the Σ5 (310)[001] symmetric tilt boundary of metals", "what_changes": "the host", "about": "These values are gathered from the members' own records, and the series may have further members that aren't given here. A pair of members is compared in the methods that have both. The methods disagree on it if two put it in opposite orders, each by more than any stated margin, and it's otherwise too close to tell if one is within that margin. Signs are counted likewise. A percentage is null where the mean size is within the margin. Agreement between methods doesn't show that they're right.", "quantities": [{"quantity": "activation energy in the easiest direction, in eV", "methods_and_checks": ["r²SCAN forms and saddles in the DFT code, from a learned potential's search, with the other methods as single points on those structures, scaled to their own lattices. They're at 0 K, with one defect in a small periodic cell. Each activation energy counts from the lowest state in its own cell, so a boundary that binds the mover can have a higher one than the crystal and still carry more. H, B, C, N and O were made to travel only as interstitials. This sort missed its lab check, of activation energies in metals. Differences between guests in one metal were off by 0.41 eV, or 148% of their measured size. Differences between metals' self-diffusion were off by 0.50 eV, or 54% of their measured size. Most guests' measurements are of the triple product, which includes segregation, and were compared with the route's top over the guest in the perfect crystal. The median of three of our higher-energy boundaries stood for a polycrystal. Each was taken in its easiest direction, though a real polycrystal needs the harder ones too."], "members": [{"member": "Cu (fcc)", "r²SCAN": 0.92, "PBEsol": 0.94, "RPBE": 0.7}, {"member": "Mo (bcc)", "r²SCAN": 2.76, "PBEsol": 2.64, "RPBE": 2.54}, {"member": "Rh (fcc)", "r²SCAN": 1.38, "PBEsol": 1.46, "RPBE": 1.25}, {"member": "W (bcc)", "r²SCAN": 3.49, "PBEsol": 3.1, "RPBE": 3.08}, {"member": "Ir (fcc)", "r²SCAN": 2.16, "PBEsol": 2.19, "RPBE": 1.95}], "agreement": {"margin": 0.05, "all methods": {"on_each_member's_sign": {"agree": 5, "disagree": 0}, "on_each_pair's_order": {"agree": 10, "disagree": 0}}, "PBEsol against r²SCAN": {"on_each_member's_sign": {"agree": 5, "disagree": 0}, "on_each_pair's_order": {"agree": 10, "disagree": 0}, "mean_difference": -0.076, "mean_absolute_difference_as_percent_of_the_mean_size": 6.0, "mean_absolute_difference_in_changes_between_members_as_percent_of_their_mean_size": 16.7}, "RPBE against r²SCAN": {"on_each_member's_sign": {"agree": 5, "disagree": 0}, "on_each_pair's_order": {"agree": 10, "disagree": 0}, "mean_difference": -0.238, "mean_absolute_difference_as_percent_of_the_mean_size": 11.1, "mean_absolute_difference_in_changes_between_members_as_percent_of_their_mean_size": 8.7}}}, {"quantity": "segregation energy of the lowest state, in eV (negative where it's bound)", "methods_and_checks": ["r²SCAN forms and saddles in the DFT code, from a learned potential's search, with the other methods as single points on those structures, scaled to their own lattices. They're at 0 K, with one defect in a small periodic cell. Each activation energy counts from the lowest state in its own cell, so a boundary that binds the mover can have a higher one than the crystal and still carry more. H, B, C, N and O were made to travel only as interstitials. This sort missed its lab check, of activation energies in metals. Differences between guests in one metal were off by 0.41 eV, or 148% of their measured size. Differences between metals' self-diffusion were off by 0.50 eV, or 54% of their measured size. Most guests' measurements are of the triple product, which includes segregation, and were compared with the route's top over the guest in the perfect crystal. The median of three of our higher-energy boundaries stood for a polycrystal. Each was taken in its easiest direction, though a real polycrystal needs the harder ones too."], "members": [{"member": "Cu (fcc)", "r²SCAN": -0.19, "PBEsol": -0.25, "RPBE": -0.1}, {"member": "Mo (bcc)", "r²SCAN": -0.14, "PBEsol": -0.09, "RPBE": -0.12}, {"member": "Rh (fcc)", "r²SCAN": -0.14, "PBEsol": -0.21, "RPBE": -0.16}, {"member": "W (bcc)", "r²SCAN": -0.41, "PBEsol": -0.36, "RPBE": -0.36}, {"member": "Ir (fcc)", "r²SCAN": -0.18, "PBEsol": -0.23, "RPBE": -0.18}], "agreement": {"margin": 0.05, "all methods": {"on_each_member's_sign": {"agree": 5, "disagree": 0}, "on_each_pair's_order": {"agree": 4, "disagree": 0, "too_close_to_tell": 6}}, "PBEsol against r²SCAN": {"on_each_member's_sign": {"agree": 5, "disagree": 0}, "on_each_pair's_order": {"agree": 4, "disagree": 0, "too_close_to_tell": 6}, "mean_difference": -0.016, "mean_absolute_difference_as_percent_of_the_mean_size": 26.4, "mean_absolute_difference_in_changes_between_members_as_percent_of_their_mean_size": 59.3}, "RPBE against r²SCAN": {"on_each_member's_sign": {"agree": 5, "disagree": 0}, "on_each_pair's_order": {"agree": 4, "disagree": 0, "too_close_to_tell": 6}, "mean_difference": 0.028, "mean_absolute_difference_as_percent_of_the_mean_size": 17.0, "mean_absolute_difference_in_changes_between_members_as_percent_of_their_mean_size": 45.8}}}, {"quantity": "activation energy in the easiest direction less the perfect crystal's, in eV", "methods_and_checks": ["r²SCAN forms and saddles in the DFT code, from a learned potential's search, with the other methods as single points on those structures, scaled to their own lattices. They're at 0 K, with one defect in a small periodic cell. Each activation energy counts from the lowest state in its own cell, so a boundary that binds the mover can have a higher one than the crystal and still carry more. H, B, C, N and O were made to travel only as interstitials. This sort missed its lab check, of activation energies in metals. Differences between guests in one metal were off by 0.41 eV, or 148% of their measured size. Differences between metals' self-diffusion were off by 0.50 eV, or 54% of their measured size. Most guests' measurements are of the triple product, which includes segregation, and were compared with the route's top over the guest in the perfect crystal. The median of three of our higher-energy boundaries stood for a polycrystal. Each was taken in its easiest direction, though a real polycrystal needs the harder ones too."], "members": [{"member": "Cu (fcc)", "r²SCAN": -0.97, "PBEsol": -1.04, "RPBE": -0.93}, {"member": "Mo (bcc)", "r²SCAN": -1.68, "PBEsol": -1.63, "RPBE": -1.44}, {"member": "Rh (fcc)", "r²SCAN": -2.09, "PBEsol": -2.35, "RPBE": -1.95}, {"member": "W (bcc)", "r²SCAN": -2.02, "PBEsol": -2.12, "RPBE": -1.84}, {"member": "Ir (fcc)", "r²SCAN": -1.95, "PBEsol": -2.25, "RPBE": -1.9}], "agreement": {"margin": 0.05, "all methods": {"on_each_member's_sign": {"agree": 5, "disagree": 0}, "on_each_pair's_order": {"agree": 8, "disagree": 1, "too_close_to_tell": 1}}, "PBEsol against r²SCAN": {"on_each_member's_sign": {"agree": 5, "disagree": 0}, "on_each_pair's_order": {"agree": 9, "disagree": 1}, "mean_difference": -0.136, "mean_absolute_difference_as_percent_of_the_mean_size": 9.0, "mean_absolute_difference_in_changes_between_members_as_percent_of_their_mean_size": 34.5}, "RPBE against r²SCAN": {"on_each_member's_sign": {"agree": 5, "disagree": 0}, "on_each_pair's_order": {"agree": 8, "disagree": 1, "too_close_to_tell": 1}, "mean_difference": 0.13, "mean_absolute_difference_as_percent_of_the_mean_size": 7.5, "mean_absolute_difference_in_changes_between_members_as_percent_of_their_mean_size": 20.5}}}, {"quantity": "activation energy of that mover's dilute flux in the easiest direction less the perfect crystal's, in eV (with the segregation energy counted)", "methods_and_checks": ["r²SCAN forms and saddles in the DFT code, from a learned potential's search, with the other methods as single points on those structures, scaled to their own lattices. They're at 0 K, with one defect in a small periodic cell. Each activation energy counts from the lowest state in its own cell, so a boundary that binds the mover can have a higher one than the crystal and still carry more. H, B, C, N and O were made to travel only as interstitials. This sort missed its lab check, of activation energies in metals. Differences between guests in one metal were off by 0.41 eV, or 148% of their measured size. Differences between metals' self-diffusion were off by 0.50 eV, or 54% of their measured size. Most guests' measurements are of the triple product, which includes segregation, and were compared with the route's top over the guest in the perfect crystal. The median of three of our higher-energy boundaries stood for a polycrystal. Each was taken in its easiest direction, though a real polycrystal needs the harder ones too."], "members": [{"member": "Cu (fcc)", "r²SCAN": -1.16, "PBEsol": -1.29, "RPBE": -1.03}, {"member": "Mo (bcc)", "r²SCAN": -1.82, "PBEsol": -1.73, "RPBE": -1.56}, {"member": "Rh (fcc)", "r²SCAN": -2.23, "PBEsol": -2.55, "RPBE": -2.11}, {"member": "W (bcc)", "r²SCAN": -2.43, "PBEsol": -2.48, "RPBE": -2.21}, {"member": "Ir (fcc)", "r²SCAN": -2.13, "PBEsol": -2.48, "RPBE": -2.08}], "agreement": {"margin": 0.05, "all methods": {"on_each_member's_sign": {"agree": 5, "disagree": 0}, "on_each_pair's_order": {"agree": 7, "disagree": 1, "too_close_to_tell": 2}}, "PBEsol against r²SCAN": {"on_each_member's_sign": {"agree": 5, "disagree": 0}, "on_each_pair's_order": {"agree": 8, "disagree": 1, "too_close_to_tell": 1}, "mean_difference": -0.152, "mean_absolute_difference_as_percent_of_the_mean_size": 9.6, "mean_absolute_difference_in_changes_between_members_as_percent_of_their_mean_size": 39.0}, "RPBE against r²SCAN": {"on_each_member's_sign": {"agree": 5, "disagree": 0}, "on_each_pair's_order": {"agree": 9, "disagree": 0, "too_close_to_tell": 1}, "mean_difference": 0.156, "mean_absolute_difference_as_percent_of_the_mean_size": 8.0, "mean_absolute_difference_in_changes_between_members_as_percent_of_their_mean_size": 17.6}}}]}